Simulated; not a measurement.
{"formula": "SrLa2RhO6", "space_group": "P2_1/c", "property": "phonon spectrum", "method": {"name": "harmonic phonons by finite displacements in r²SCAN", "program": "Our DFT code for the forces and phonopy 4.13 for the interpolation, with our own scripts for the force constants and sums", "known_error": "In our tests of r²SCAN, 11 of 136 crystals with a measured structure had an imaginary mode, and in 7 crystals whose lowest mode was at 20i to 73i cm⁻¹, VASP's lay within 9 cm⁻¹ of it."}, "notes": ["The force constants are from frozen waves at 8 distinct wavevectors, on a superlattice that is at least 11 Å across.", "The zone's boundary is listed only where a wave doubles the cell.", "The dispersion's lines are in the reciprocal axes of the conventional cell, and run from Γ up to the wave that doubles the primitive cell. A point with * is interpolated, which is least sure for the lowest branches, and can make a real mode imaginary. Without the LO–TO splitting, its longitudinal modes may be too low at ζ = 0, and any interpolated point is less sure.", "A negative frequency is an imaginary one.", "Wavevectors q are in the reciprocal axes of the conventional cell.", "The remaining notes are on the crystal's structure and ground state.", "r²SCAN can choose the wrong magnetic order, or give one to a crystal that really has none."], "caution": "Some of these results are doubtful; see the notes after them.", "structure": {"cell": {"a": 5.721, "b": 6.115, "c": 10.143, "beta": 125.21}, "sites": [["La", "4e", 0.2246, 0.0587, 0.7463], ["Sr", "2a", 0, 0, 0], ["Rh", "2d", 0.5, 0, 0.5], ["O", "4e", 0.1647, 0.1755, 0.4465], ["O", "4e", 0.2498, 0.721, 0.4193], ["O", "4e", 0.4077, 0.0632, 0.2809]], "relaxed_in": "r²SCAN", "starting_structure": "a guess, made by putting other elements into a known structure and scaling its cell"}, "values": {"has_imaginary_modes": true, "most_imaginary_frequency_cm-1": -57, "most_imaginary_at": "q = (1/2, 0, 0)", "highest_frequency_cm-1": 628, "optical_frequencies_at_gamma_cm-1": [64, 75, 84, 88, 91, 101, 113, 113, 118, 121, 124, 126, 146, 151, 161, 179, 183, 183, 192, 196, 202, 209, 213, 223, 243, 245, 251, 259, 280, 287, 298, 310, 330, 334, 347, 352, 355, 357, 368, 372, 377, 385, 400, 448, 453, 458, 466, 470, 500, 519, 524, 527, 528, 541, 549, 584, 628], "frequencies_at_zone_boundary_cm-1": {"q = (1/2, 0, 0)": [-57, 55, 60, 68, 79, 90, 92, 92, 107, 107, 109, 112, 133, 144, 151, 151, 153, 160, 176, 177, 178, 179, 188, 191, 198, 212, 214, 219, 252, 256, 264, 290, 296, 298, 312, 322, 326, 327, 344, 345, 357, 361, 381, 390, 420, 431, 432, 456, 483, 492, 503, 503, 506, 514, 527, 528, 568, 568, 606, 615], "q = (0, 1/2, 1/2)": [32, 32, 72, 72, 77, 77, 91, 91, 92, 92, 124, 124, 144, 144, 152, 152, 165, 165, 178, 178, 184, 184, 193, 193, 194, 194, 222, 222, 241, 241, 261, 261, 312, 312, 323, 323, 330, 330, 354, 354, 364, 364, 376, 376, 430, 430, 430, 430, 468, 468, 499, 499, 521, 521, 528, 528, 572, 572, 607, 607], "q = (0, 0, 1/2)": [42, 42, 51, 51, 69, 69, 97, 97, 105, 105, 124, 124, 131, 131, 134, 134, 159, 159, 173, 173, 187, 187, 203, 203, 214, 214, 219, 219, 249, 249, 275, 275, 297, 297, 320, 320, 325, 325, 363, 363, 368, 368, 380, 380, 400, 400, 454, 454, 465, 465, 500, 500, 511, 511, 530, 530, 540, 540, 613, 613], "q = (1/2, 1/2, 0)": [46, 46, 69, 69, 75, 75, 88, 88, 94, 94, 121, 121, 132, 132, 143, 143, 155, 155, 164, 164, 184, 184, 200, 200, 208, 208, 222, 222, 239, 239, 288, 288, 310, 310, 313, 313, 328, 328, 345, 345, 356, 356, 384, 384, 408, 408, 438, 438, 475, 475, 510, 510, 528, 528, 539, 539, 555, 555, 594, 594], "q = (1/2, 0, 1/2)": [50, 50, 62, 62, 79, 79, 88, 88, 102, 102, 111, 111, 129, 129, 150, 150, 156, 156, 176, 176, 183, 183, 194, 194, 203, 203, 227, 227, 246, 246, 286, 286, 294, 294, 312, 312, 334, 334, 347, 347, 356, 356, 385, 385, 417, 417, 440, 440, 485, 485, 500, 500, 520, 520, 526, 526, 566, 566, 609, 609], "q = (0, 1/2, 0)": [52, 52, 77, 77, 80, 80, 95, 95, 104, 104, 115, 115, 121, 121, 157, 157, 162, 162, 166, 166, 184, 184, 193, 193, 211, 211, 221, 221, 244, 244, 266, 266, 306, 306, 316, 316, 341, 341, 353, 353, 356, 356, 377, 377, 426, 426, 429, 429, 484, 484, 493, 493, 511, 511, 535, 535, 564, 564, 607, 607], "q = (1/2, 1/2, 1/2)": [58, 58, 69, 69, 70, 70, 94, 94, 94, 94, 117, 117, 134, 134, 138, 138, 151, 151, 157, 157, 179, 179, 205, 205, 214, 214, 226, 226, 252, 252, 278, 278, 310, 310, 319, 319, 320, 320, 354, 354, 356, 356, 381, 381, 410, 410, 439, 439, 466, 466, 501, 501, 526, 526, 544, 544, 557, 557, 594, 594]}, "dispersion_cm-1": {"(ζ, 0, 0)": {"ζ = 0": [0, 0, 0, 64, 75, 84, 88, 91, 101, 113, 113, 118, 121, 124, 126, 146, 151, 161, 179, 183, 183, 192, 196, 202, 209, 213, 223, 243, 245, 251, 259, 280, 287, 298, 310, 330, 334, 347, 352, 355, 357, 368, 372, 377, 385, 400, 448, 453, 458, 466, 470, 500, 519, 524, 527, 528, 541, 549, 584, 628], "ζ = 1/4*": [45, 51, 52, 62, 76, 81, 96, 98, 102, 103, 108, 125, 126, 136, 137, 142, 147, 160, 171, 173, 182, 191, 192, 198, 212, 218, 221, 222, 250, 254, 279, 284, 289, 303, 311, 316, 331, 334, 349, 359, 360, 363, 377, 382, 405, 410, 442, 443, 478, 482, 485, 506, 507, 526, 528, 544, 545, 553, 600, 620], "ζ = 1/2": [-57, 55, 60, 68, 79, 90, 92, 92, 107, 107, 109, 112, 133, 144, 151, 151, 153, 160, 176, 177, 178, 179, 188, 191, 198, 212, 214, 219, 252, 256, 264, 290, 296, 298, 312, 322, 326, 327, 344, 345, 357, 361, 381, 390, 420, 431, 432, 456, 483, 492, 503, 503, 506, 514, 527, 528, 568, 568, 606, 615]}, "(0, ζ, 0)": {"ζ = 0": [0, 0, 0, 64, 75, 84, 88, 91, 101, 113, 113, 118, 121, 124, 126, 146, 151, 161, 179, 183, 183, 192, 196, 202, 209, 213, 223, 243, 245, 251, 259, 280, 287, 298, 310, 330, 334, 347, 352, 355, 357, 368, 372, 377, 385, 400, 448, 453, 458, 466, 470, 500, 519, 524, 527, 528, 541, 549, 584, 628], "ζ = 1/4*": [34, 43, 57, 71, 72, 78, 89, 95, 111, 112, 116, 117, 119, 122, 140, 153, 155, 155, 171, 174, 179, 189, 198, 200, 212, 212, 224, 232, 248, 248, 252, 276, 297, 308, 310, 321, 339, 344, 354, 355, 355, 363, 375, 382, 393, 408, 443, 449, 467, 468, 486, 497, 517, 519, 526, 529, 548, 572, 590, 621], "ζ = 1/2": [52, 52, 77, 77, 80, 80, 95, 95, 104, 104, 115, 115, 121, 121, 157, 157, 162, 162, 166, 166, 184, 184, 193, 193, 211, 211, 221, 221, 244, 244, 266, 266, 306, 306, 316, 316, 341, 341, 353, 353, 356, 356, 377, 377, 426, 426, 429, 429, 484, 484, 493, 493, 511, 511, 535, 535, 564, 564, 607, 607]}, "(0, 0, ζ)": {"ζ = 0": [0, 0, 0, 64, 75, 84, 88, 91, 101, 113, 113, 118, 121, 124, 126, 146, 151, 161, 179, 183, 183, 192, 196, 202, 209, 213, 223, 243, 245, 251, 259, 280, 287, 298, 310, 330, 334, 347, 352, 355, 357, 368, 372, 377, 385, 400, 448, 453, 458, 466, 470, 500, 519, 524, 527, 528, 541, 549, 584, 628], "ζ = 1/4*": [23, 27, 49, 56, 68, 70, 96, 98, 105, 105, 114, 123, 124, 131, 135, 143, 151, 161, 174, 180, 186, 187, 203, 204, 211, 212, 221, 228, 247, 256, 262, 279, 292, 298, 313, 321, 336, 336, 352, 361, 368, 372, 372, 378, 388, 403, 451, 454, 460, 466, 482, 500, 512, 520, 528, 531, 533, 552, 595, 624], "ζ = 1/2": [42, 42, 51, 51, 69, 69, 97, 97, 105, 105, 124, 124, 131, 131, 134, 134, 159, 159, 173, 173, 187, 187, 203, 203, 214, 214, 219, 219, 249, 249, 275, 275, 297, 297, 320, 320, 325, 325, 363, 363, 368, 368, 380, 380, 400, 400, 454, 454, 465, 465, 500, 500, 511, 511, 530, 530, 540, 540, 613, 613]}}, "density_of_states": {"bin_width_cm-1": 40, "percent_of_modes": [1, 8, 10, 10, 10, 8, 6, 7, 9, 5, 5, 4, 7, 6, 3, 2], "percent_imaginary": 0.2}, "mean_frequency_cm-1": null, "zero_point_energy_meV_per_atom": null, "vibrational_entropy_J_per_K_mol_atoms": null, "isochoric_heat_capacity_J_per_K_mol_atoms": null}, "ground_state": {"method": "r²SCAN", "program": "our DFT code", "energy_above_hull_meV_per_atom": 68, "magnetic_order": "ferromagnetic"}, "notes_on_the_results": {"notes": ["With so small a gap the electrons are smeared by 0.15 eV, as a metal's are, which can put some of them across it.", "The band gap in r²SCAN is too small for Born charges, so the LO–TO splitting is left out near Γ, and the top of each band of modes may be too low. So may the highest frequency, and any gap between the bands may be too wide or not be real.", "There are imaginary modes at 1 of the 8 wavevectors that were calculated. The lowest calculated mode is 57i cm⁻¹ at q = (1/2, 0, 0). It has 38% of its kinetic energy on La, 33% on O and 30% on Sr. O moves furthest. So the crystal would distort at 0 K, unless zero-point motion prevents it. Heat can make such a structure stable, which harmonic phonons can't show.", "The sums over the modes don't count as values, since they need every mode to be real. With every imaginary mode, which is 0.2% of all, taken as a real one of the same size, the sums over the zone give a mean frequency of 284 cm⁻¹, a zero-point energy of 52.8 meV per atom, and at 298 K an entropy of 24.6 and a heat capacity of 20.8 J/(K·mol of atoms). The lowest gap in the spectrum runs from 573 to 584 cm⁻¹.", "The forces are those of its calculated ferromagnetic order at 0 K.", "The remaining notes are on the crystal's structure and ground state.", "The crystal's relaxation moved far from the starting structure.", "Without a U, the gap in r²SCAN of a compound with moments on an open d shell can be several times too narrow.", "The ground state leaves out spin–orbit coupling, which is strong on Rh, and can change or remove the moments, and with them the order and any gap."]}, "run_times": {"this_property": ["Our DFT code, r²SCAN single point, 145 runs (spin-polarised): from 21 s (20 atoms, 192 k-points) to 7.9 min (40 atoms, 96 k-points) on 16 vCPUs, summing to 7.9 h.", "phonopy, phonon spectrum and thermal properties from given force constants (20 atoms): 3 s on 4 vCPUs (Intel Xeon).", "phonopy, phonon density of states from given force constants (20 atoms): 2 s on 4 vCPUs (Intel Xeon).", "phonopy, phonon dispersion from given force constants (20 atoms): 1 s on 4 vCPUs (Intel Xeon).", "Together these used 126 vCPU-hours."]}}